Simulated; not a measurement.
{"series": "Local modes of an atom on a site of O in bixbyite Sc₂O₃", "what_changes": "the atom, with its charge", "about": "These values are gathered from the members' own records, and the series may have further members that aren't given here. A pair of members is compared in the methods that have both. The methods disagree on it if two put it in opposite orders, each by more than any stated margin, and it's otherwise too close to tell if one is within that margin. Signs are counted likewise. A percentage is null where the mean size is within the margin. Agreement between methods doesn't show that they're right.", "quantities": [{"quantity": "the harmonic wavenumber of the highest local vibrational mode of the defect's light atoms and their neighbours, in cm⁻¹", "methods_and_checks": ["Plane-wave PAW DFT in VASP, by finite displacements, in cells of 64 to 224 sites. Each method relaxes the defect itself, on one fixed lattice. A mode counts as local only outside the host's phonon bands, so a defect with none may still vibrate faster than one whose mode lies in a gap between them. Another method's value is for the mode that is highest in r²SCAN, though it may not be that method's own highest. It's r²SCAN's value times their ratio, which may be from a smaller cell or fewer k-points. A small v is a vacancy. For modes of heavier atoms, r²SCAN passed a check against 45 measured lines in semiconductors, with none in an oxide. It found no mode for one. Its harmonic values of the rest were 2.0% off on average and 9% at worst, and its changes between defects in one host were 8% off, with the right sign in 269 of the 270 that were over 3%. HSE06 was about 2% off, and PBEsol and RPBE 3 to 4% too low."], "members": [{"member": "N_O(+2)", "note": "In r²SCAN it lies 48% above the host's phonon bands. The light atom with the largest share is N (55%), which is nearest to O at 1.38 Å and Sc at 2.11 Å.", "r²SCAN": 1038.0, "HSE06": 1120.0, "PBEsol": 1059.0, "RPBE": 1027.0}, {"member": "N_O(+4)", "note": "In r²SCAN it lies 56% above the host's phonon bands. The light atom with the largest share is N (59%), which is nearest to O at 1.36 Å and O at 1.37 Å.", "r²SCAN": 1097.0, "HSE06": 1172.0, "PBEsol": 1083.0, "RPBE": 1065.0}, {"member": "N_O(-1)", "note": "In r²SCAN it lies 5% above the host's phonon bands, but so near them that the longest longitudinal optical waves, which the cell lacks, may reach it. The light atom with the largest share is N (59%), which is nearest to Sc at 2.04 Å and Sc at 2.06 Å.", "r²SCAN": 739.0, "HSE06": 746.0, "PBEsol": 715.0, "RPBE": 730.0}], "agreement": {"margin": 10.0, "all methods": {"on_each_member's_sign": {"agree": 3, "disagree": 0}, "on_each_pair's_order": {"agree": 3, "disagree": 0}}, "HSE06 against r²SCAN": {"on_each_member's_sign": {"agree": 3, "disagree": 0}, "on_each_pair's_order": {"agree": 3, "disagree": 0}, "mean_difference": 54.7, "mean_absolute_difference_as_percent_of_the_mean_size": 5.7, "mean_absolute_difference_in_changes_between_members_as_percent_of_their_mean_size": 20.9}, "PBEsol against r²SCAN": {"on_each_member's_sign": {"agree": 3, "disagree": 0}, "on_each_pair's_order": {"agree": 3, "disagree": 0}, "mean_difference": -5.67, "mean_absolute_difference_as_percent_of_the_mean_size": 2.1, "mean_absolute_difference_in_changes_between_members_as_percent_of_their_mean_size": 12.6}, "RPBE against r²SCAN": {"on_each_member's_sign": {"agree": 3, "disagree": 0}, "on_each_pair's_order": {"agree": 3, "disagree": 0}, "mean_difference": -17.3, "mean_absolute_difference_as_percent_of_the_mean_size": 1.8, "mean_absolute_difference_in_changes_between_members_as_percent_of_their_mean_size": 6.4}}}]}